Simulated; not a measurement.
{"property": "how strain changes a point defect's energies", "host": "wurtzite GaN", "formula": "GaN", "defect": "Li on a site of Ga paired with Zn on a site of Ga", "symbol": "Li_Ga–Zn_Ga", "method": "Plane-wave PAW DFT, in a supercell of 300 sites with one k-point at Γ, Gaussian smearing of 0.01 eV and no symmetry, at 0 K and without vibrations, dispersion or spin–orbit coupling. Each charge starts from its own lowest site, structure and spin, which a search of many sites, rebonded shapes and random moves had found in r²SCAN and HSE06, without strain and with an older build. HSE06 relaxed the atoms to 0.005 eV/Å without strain, and to 0.01 at each strain of the series. DD-r²SCAN and r²SCAN each moved the atoms again, without strain. Each method has its own lattice and elastic constants, and its cutoff's middle is 510 eV in HSE06, 570 eV in DD-r²SCAN and 570 eV in r²SCAN. DD-r²SCAN is a dielectric-dependent global hybrid on r²SCAN, whose 18.4% of exact exchange is the inverse of r²SCAN's optical permittivity. G₀W₀ gives only the slope of the host's gap, on r²SCAN's orbitals and lattice and among 6×6×2 k-points, and warned that its gap or screening isn't converged. Each relaxed cell was searched for lower electronic states, with an open shell's net spin held. A strained one starts from the unstrained structure and magnetic order, so another form may come lower under strain. Dipoles come from the stress less the perfect supercell's, averaged over the defect's own symmetry. Charged formation energies have Kumagai and Oba's correction, with r²SCAN's static permittivity and its slope in the strain. Their dipoles take the band edge's own slope, in place of the program's estimated offset.", "known_error": "Against measurements, and as a share of their mean size, HSE06 missed the volumes of 12 dopants in Si, Ge, GaAs and diamond by 20% on average, the pressure shifts of 16 levels in Si, Ge, GaAs and InP by 19%, and the traceless dipoles of 6 defects in Si and diamond by 26%, with every clear sign right. Most of those levels' shifts are largely the band's own. No other host was checked, and so no oxide or nitride.", "definitions": "Strain and stress are positive in tension. The conventional cell's a lies along x and its b in the plane of x and y, and tensors are listed as xx, yy, zz, yz, xz and xy. The elastic dipole is minus the formation energy's slope in the strain, with the atoms' chemical potentials fixed. The relaxation volume is that energy's slope in the pressure, where 1 Å³ is 6.24 meV/GPa. It's the crystal's change of volume at a fixed number of sites. An atom's listed neighbours are only its nearest, and may leave out bonds that are over about a tenth longer. A charged defect's values depend on where its electrons go, and have the Fermi level tied to the valence band's top unless they name the conduction band. Where a strain splits either edge, dipoles and slopes take its mean, while the series takes the highest valence state and the lowest conduction one. Under biaxial strain the crystal is a film on the named plane with a free face, and under uniaxial stress a bar along the named direction with free sides, both by linear elasticity. Slopes are for the printed orientation under each equivalent plane or direction. The series takes at each sign the one that lowers the energy most, as if the defect could turn. Each charge is oriented and turned by itself, so the difference of two charges' printed slopes needn't be a level's. The values hold only for the printed form and its copies under the host's symmetry. Any form on an unlike site or along an unlike bond (basal instead of along c, or the reverse) wasn't strained, though it can lie close in energy and have slopes of the other sign.", "notes": ["At the charge -2: In the search this pair lay above its separated parts at every Fermi level, so it isn't bound, and would last only while they can't move.", "At the charge -3: In the search this pair lay above its separated parts at every Fermi level, so it isn't bound, and would last only while they can't move.", "By the search it can also take the charge 0 and +1, at which it wasn't strained."], "host_crystal": {"space_group": "P6_3mc", "a_b_c_Å": {"HSE06": [3.185, 3.185, 5.178], "DD-r²SCAN": [3.171, 3.171, 5.157], "r²SCAN": [3.184, 3.184, 5.184]}, "volume_per_atom_Å3": {"HSE06": 11.37, "DD-r²SCAN": 11.23, "r²SCAN": 11.38}, "bulk_modulus_GPa": {"HSE06": 199, "DD-r²SCAN": 209, "r²SCAN": 196}, "elastic_constants_in_HSE06_GPa": {"C11": 368, "C12": 134, "C13": 96, "C33": 402, "C44": 101, "C66": 117}, "band_gap_eV": {"HSE06": 3.22, "DD-r²SCAN": 3.81, "r²SCAN": 2.37}, "gap_under_pressure_meV_per_GPa": {"HSE06": 38.6, "DD-r²SCAN": 37.6, "r²SCAN": 35.7, "G₀W₀": 46.2}, "dipole_to_add_per_unit_charge_for_the_conduction_band_in_HSE06_eV": [5.9, 5.9, 11.2, 0.0, 0.0, 0.0]}, "states": [{"charge": -1, "net_spin_μB": 2, "structure_in_HSE06": {"point_group_within_0.04_Å": "m", "in_words": "One Zn has 4 N at 2.00 to 2.03 Å, and lies on a site of Ga, which in the perfect crystal has 4 neighbours at a mean 1.95 Å. One Li has 2 N at 1.94 Å and 2 N at 2.19 to 2.27 Å, and lies on a site of Ga, which in the perfect crystal has 4 neighbours at a mean 1.95 Å. The largest moments, in μB, are 0.70 on N and 0.69 on N.", "nearest_atoms_Å": ["Zn -0.86 0.50 1.31", "Li 0.86 -0.50 -1.31", "N 2.41 0.52 -1.89", "N 0.76 -2.35 -1.89", "N 0.82 -0.48 0.88", "N -0.81 2.40 0.68", "N -2.48 -0.49 0.68", "N -0.81 0.47 3.35", "N -1.02 0.59 -1.97"]}, "Bader_charges_and_volumes_in_HSE06": "Zn +1.14 e and 10.4 Å³; Li +0.88 e and 3.2 Å³; the perfect host's Ga +1.69 e and 9.1 Å³; the perfect host's N -1.69 e and 13.7 Å³", "elastic_dipole_eV": {"HSE06": [5.6, 7.0, 6.4, -0.7, 1.2, 1.3], "DD-r²SCAN": [5.6, 7.1, 6.5, -0.7, 1.2, 1.3], "r²SCAN": [2.5, 4.6, 4.3, -0.5, 0.8, 1.9]}, "relaxation_volume_Å3": {"HSE06": 5.1, "DD-r²SCAN": 4.9, "r²SCAN": 3.1}, "relaxation_volume_with_the_Fermi_level_at_the_conduction_band_Å3": {"HSE06": -1.1, "DD-r²SCAN": -1.1, "r²SCAN": -2.6}, "slopes_of_the_formation_energy": {"meV_per_%_of_biaxial_strain": {"(0 0 1)": {"HSE06": -95, "DD-r²SCAN": -96, "r²SCAN": -51}}, "meV_per_%_of_strain_under_uniaxial_stress": {"[1 0 0], [0 1 0]": {"HSE06": -23, "DD-r²SCAN": -22, "r²SCAN": -3}, "[1 1 0]": {"HSE06": -52, "DD-r²SCAN": -52, "r²SCAN": -46}}}}, {"charge": -2, "net_spin_μB": 1, "structure_in_HSE06": {"point_group_within_0.04_Å": "m", "in_words": "One Li has 3 N at 1.98 to 2.01 Å and 1 N at 2.29 Å, and lies 0.15 Å from a site of Ga, which in the perfect crystal has 4 neighbours at a mean 1.95 Å. One Zn has 4 N at 1.99 to 2.04 Å, and lies on a site of Ga, which in the perfect crystal has 4 neighbours at a mean 1.95 Å. The largest moments, in μB, are 0.70 on N.", "nearest_atoms_Å": ["Li -0.83 0.48 1.31", "Zn 0.83 -0.48 -1.31", "N -0.70 2.33 0.64", "N -2.37 -0.56 0.64", "N -0.79 0.46 -1.96", "N 1.07 -0.62 0.66", "N -0.69 0.40 3.31", "N 2.53 0.45 -1.94", "N 0.88 -2.42 -1.94"]}, "Bader_charges_and_volumes_in_HSE06": "Li +0.87 e and 3.0 Å³; Zn +1.14 e and 10.4 Å³", "elastic_dipole_eV": {"HSE06": [3.8, 4.6, 8.3, -0.6, 1.1, 0.7], "DD-r²SCAN": [3.7, 4.5, 8.5, -0.6, 1.1, 0.7], "r²SCAN": [1.8, 2.9, 7.1, -0.7, 1.2, 0.9]}, "relaxation_volume_Å3": {"HSE06": 4.5, "DD-r²SCAN": 4.3, "r²SCAN": 3.2}, "relaxation_volume_with_the_Fermi_level_at_the_conduction_band_Å3": {"HSE06": -7.9, "DD-r²SCAN": -7.8, "r²SCAN": -8.2}, "slopes_of_the_formation_energy": {"meV_per_%_of_biaxial_strain": {"(0 0 1)": {"HSE06": -44, "DD-r²SCAN": -41, "r²SCAN": -13}}, "meV_per_%_of_strain_under_uniaxial_stress": {"[1 0 0], [0 1 0]": {"HSE06": -10, "DD-r²SCAN": -8, "r²SCAN": 2}, "[1 1 0]": {"HSE06": -25, "DD-r²SCAN": -24, "r²SCAN": -18}}}}, {"charge": -3, "net_spin_μB": 0, "structure_in_HSE06": {"point_group_within_0.1_Å": "m", "in_words": "One Li has 4 N at 1.98 to 2.07 Å, and lies on a site of Ga, which in the perfect crystal has 4 neighbours at a mean 1.95 Å. One Zn has 4 N at 1.96 to 2.07 Å, and lies on a site of Ga, which in the perfect crystal has 4 neighbours at a mean 1.95 Å.", "nearest_atoms_Å": ["Li -0.78 0.45 1.25", "Zn 0.78 -0.45 -1.25", "N 0.86 -0.50 0.70", "N -0.86 0.50 -2.00", "N -0.79 2.39 0.60", "N -2.47 -0.51 0.60", "N -0.80 0.46 3.32", "N 2.46 0.49 -1.99", "N 0.80 -2.38 -1.99"]}, "Bader_charges_and_volumes_in_HSE06": "Li +0.87 e and 2.9 Å³; Zn +1.11 e and 10.5 Å³", "elastic_dipole_eV": {"HSE06": [4.4, 4.2, 10.5, -0.1, 0.2, -0.1], "DD-r²SCAN": [4.2, 4.0, 10.7, -0.1, 0.2, -0.1], "r²SCAN": [2.8, 2.6, 9.8, -0.1, 0.2, -0.1]}, "relaxation_volume_Å3": {"HSE06": 5.2, "DD-r²SCAN": 4.9, "r²SCAN": 4.1}, "relaxation_volume_with_the_Fermi_level_at_the_conduction_band_Å3": {"HSE06": -13.4, "DD-r²SCAN": -13.2, "r²SCAN": -13.0}, "slopes_of_the_formation_energy": {"meV_per_%_of_biaxial_strain": {"(0 0 1)": {"HSE06": -36, "DD-r²SCAN": -30, "r²SCAN": -8}}, "meV_per_%_of_strain_under_uniaxial_stress": {"[1 0 0], [0 1 0]": {"HSE06": -13, "DD-r²SCAN": -11, "r²SCAN": -4}, "[1 1 0]": {"HSE06": -10, "DD-r²SCAN": -8, "r²SCAN": -1}}}}], "levels": [{"transition": "(-1/-2)", "notes": ["These charges' lowest forms are different centres, on unlike sites, along unlike axes or with their parts exchanged. So this level and its shifts hold only if the defect can move from one to the other."], "above_the_valence_band_eV": {"HSE06": 1.06, "DD-r²SCAN": 1.33, "r²SCAN": 0.66}, "growth_of_its_distance_from_the_valence_band_meV_per_GPa": {"HSE06": -4, "DD-r²SCAN": -4, "r²SCAN": 1}, "growth_of_its_distance_from_the_conduction_band_meV_per_GPa": {"HSE06": 42, "DD-r²SCAN": 42, "r²SCAN": 35}}, {"transition": "(-2/-3)", "above_the_valence_band_eV": {"HSE06": 2.04, "DD-r²SCAN": 2.34, "r²SCAN": 1.58}, "growth_of_its_distance_from_the_valence_band_meV_per_GPa": {"HSE06": 4, "DD-r²SCAN": 4, "r²SCAN": 6}, "growth_of_its_distance_from_the_conduction_band_meV_per_GPa": {"HSE06": 35, "DD-r²SCAN": 34, "r²SCAN": 30}}], "agreement_of_the_methods": "Each of the defect's volumes and slopes has 3 methods. Of the 19 that aren't close to zero, they differ on the sign of 2 (the uniaxial slope for the charge -2 on [1 0 0] and the shift of (-1/-2) from the valence band), and their range is a median 39% of the largest size. They differ on the order of the charges' volumes.", "series_in_HSE06": {"hydrostatic_pressure": {"volume_change_%": [-1.5, 0.0, 1.5], "pressure_GPa": [3.09, 0.0, -2.88], "band_gap_eV": [3.341, 3.225, 3.11], "charge_-1": {"change_in_formation_energy_meV": [90, 0, -101], "mean_distance_from_Zn_to_its_4_nearest_N_Å": [1.998, 2.01, 2.022], "mean_distance_from_Li_to_its_2_nearest_N_Å": [1.927, 1.938, 1.947]}, "charge_-2": {"change_in_formation_energy_meV": [78, 0, -89], "mean_distance_from_Li_to_its_3_nearest_N_Å": [1.97, 1.986, 2.002], "mean_distance_from_Zn_to_its_4_nearest_N_Å": [2.0, 2.012, 2.024]}, "charge_-3": {"change_in_formation_energy_meV": [89, 0, -100], "mean_distance_from_Li_to_its_4_nearest_N_Å": [2.014, 2.035, 2.055], "mean_distance_from_Zn_to_its_4_nearest_N_Å": [2.019, 2.031, 2.043]}, "(-1/-2)_between_different_centres_above_the_valence_band_eV": [1.051, 1.063, 1.075], "(-2/-3)_above_the_valence_band_eV": [2.052, 2.04, 2.029]}, "biaxial_strain_on_(0 0 1)": {"strain_%": [-2.0, -1.0, 0.0, 1.0, 2.0], "stress_GPa": [-9.77, -4.71, 0.0, 4.37, 8.4], "volume_change_per_unit_strain": 1.52, "band_gap_eV": [3.321, 3.282, 3.225, 3.094, 2.944], "rise_of_the_valence_top_beyond_its_mean_slope_meV": [15, 4, 0, 62, 137], "charge_-1": {"change_in_formation_energy_meV": [123, 79, 0, -169, -374], "mean_distance_from_Zn_to_its_4_nearest_N_Å": [1.983, 1.996, 2.01, 2.025, 2.04], "mean_distance_from_Li_to_its_2_nearest_N_Å": [1.912, 1.924, 1.938, 1.952, 1.966]}, "charge_-2": {"change_in_formation_energy_meV": [4, 23, 0, -180, -409], "mean_distance_from_Li_to_its_3_nearest_N_Å": [1.954, 1.97, 1.986, 2.002, 2.019], "mean_distance_from_Zn_to_its_4_nearest_N_Å": [1.986, 1.999, 2.012, 2.025, 2.039]}, "charge_-3": {"change_in_formation_energy_meV": [-20, 12, 0, -232, -522], "mean_distance_from_Li_to_its_4_nearest_N_Å": [1.991, 2.012, 2.035, 2.058, 2.081], "mean_distance_from_Zn_to_its_4_nearest_N_Å": [2.004, 2.017, 2.031, 2.045, 2.059]}, "(-1/-2)_between_different_centres_above_the_valence_band_eV": [0.943, 1.007, 1.063, 1.052, 1.027], "(-2/-3)_above_the_valence_band_eV": [2.016, 2.03, 2.04, 1.989, 1.927]}, "uniaxial_stress_along_[1 0 0]_unless_another_is_named": {"strain_%": [-1.0, 0.0, 1.0], "stress_GPa": [-3.15, 0.0, 3.02], "volume_change_per_unit_strain": 0.52, "band_gap_eV": [3.206, 3.225, 3.166], "rise_of_the_valence_top_beyond_its_mean_slope_meV": [39, 0, 36], "charge_-1": {"direction": ["[1 0 0]", null, "[1 1 0]"], "change_in_formation_energy_meV": [-24, 0, -90], "mean_distance_from_Zn_to_its_4_nearest_N_Å": [2.006, 2.01, 2.015], "mean_distance_from_Li_to_its_2_nearest_N_Å": [1.936, 1.938, 1.947]}, "charge_-2": {"direction": ["[1 0 0]", null, "[1 1 0]"], "change_in_formation_energy_meV": [-74, 0, -100], "mean_distance_from_Li_to_its_3_nearest_N_Å": [1.982, 1.986, 1.995], "mean_distance_from_Zn_to_its_4_nearest_N_Å": [2.008, 2.012, 2.017]}, "charge_-3": {"direction": ["[1 1 0]", null, "[1 0 0]"], "change_in_formation_energy_meV": [-111, 0, -124], "mean_distance_from_Li_to_its_4_nearest_N_Å": [2.027, 2.035, 2.042], "mean_distance_from_Zn_to_its_4_nearest_N_Å": [2.026, 2.031, 2.035]}, "(-1/-2)_between_different_centres_above_the_valence_band_eV": [1.013, 1.063, 1.054], "(-2/-3)_above_the_valence_band_eV": [2.003, 2.04, 2.016]}}, "run_times": ["HSE06 relaxation and search for lower states of the perfect supercell, in the DFT code (300 atoms): 44 s on one H100.", "HSE06 relaxation and search for lower states, in the DFT code, 3 runs (300 atoms): 52 to 60 s each on one H100.", "HSE06 relaxations and searches for lower states under strain of the perfect supercell, in the DFT code, 4 runs (300 atoms): 83 to 145 s each on one H200.", "HSE06 relaxations and searches for lower states under strain, in the DFT code, 3 runs (300 atoms): 366 to 396 s each on one H100.", "DD-r²SCAN relaxation and search for lower states of the perfect supercell, in the DFT code (300 atoms): 58 s on one H200.", "DD-r²SCAN relaxation and search for lower states, in the DFT code, 3 runs (300 atoms): 66 to 76 s each on one H100.", "r²SCAN relaxation and search for lower states of the perfect supercell, in the DFT code (300 atoms): 103 s on 32 vCPUs (AMD EPYC).", "r²SCAN relaxation and search for lower states, in the DFT code, 3 runs (300 atoms): 158 to 369 s each on 32 vCPUs (AMD EPYC 9755, Intel Xeon 6975P-C)."]}